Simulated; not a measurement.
{"series": "The (0001) films of Co (hcp)", "what_changes": "the thickness", "about": "These values are gathered from the members' own records, and the series may have further members that aren't given here. A pair of members is compared in the methods that have both. The methods disagree on it if two put it in opposite orders, each by more than any stated margin, and it's otherwise too close to tell if one is within that margin. Signs are counted likewise. A percentage is null where the mean size is within the margin. Agreement between methods doesn't show that they're right.", "quantities": [{"quantity": "the ballistic conductance per area along [11-20], in 1/(fΩ m²)", "methods_and_checks": ["Plane-wave DFT in VASP, for perfect, free-standing cuts through the crystal, relaxed in PBEsol in their shortest repeat, and scaled to each other method's lattice. Sizes are nominal. The ballistic conductance counts the open channels at 300 K, and isn't a resistivity. It hasn't been checked against measurements."], "members": [{"member": "0.20 nm, of Co", "PBEsol": 3.17, "r²SCAN": 2.43, "RPBE": 3.01}, {"member": "0.40 nm, of Co2", "PBEsol": 1.3, "r²SCAN": 1.09, "RPBE": 1.23}, {"member": "0.79 nm, of Co4", "note": "A start with moments didn't settle or gave no result, so a lower magnetic state may be missed.", "PBEsol": 1.24, "r²SCAN": 1.04, "RPBE": 1.12}, {"member": "0.99 nm, of Co5", "note": "A start with moments didn't settle or gave no result, so a lower magnetic state may be missed.", "PBEsol": 1.27, "r²SCAN": 1.19, "RPBE": 1.23}, {"member": "1.19 nm, of Co6", "note": "A start with moments didn't settle or gave no result, so a lower magnetic state may be missed.", "PBEsol": 1.21, "r²SCAN": 1.01, "RPBE": 1.11}, {"member": "1.39 nm, of Co7", "PBEsol": 1.17, "r²SCAN": 1.12, "RPBE": 1.13}, {"member": "1.78 nm, of Co9", "PBEsol": 1.17, "r²SCAN": 1.1, "RPBE": 1.1}, {"member": "2.38 nm, of Co12", "PBEsol": 1.14, "r²SCAN": 1.02, "RPBE": 1.08}, {"member": "2.97 nm, of Co15", "PBEsol": 1.14, "r²SCAN": 1.03, "RPBE": 1.08}, {"member": "3.96 nm, of Co20", "PBEsol": 1.12, "r²SCAN": 1.04, "RPBE": 1.06}], "agreement": {"margin": 0.03, "all methods": {"on_each_member's_sign": {"agree": 10, "disagree": 0}, "on_each_pair's_order": {"agree": 22, "disagree": 4, "too_close_to_tell": 19}}, "r²SCAN against PBEsol": {"on_each_member's_sign": {"agree": 10, "disagree": 0}, "on_each_pair's_order": {"agree": 22, "disagree": 4, "too_close_to_tell": 19}, "mean_difference": -0.186, "mean_absolute_difference_as_percent_of_the_mean_size": 13.4, "mean_absolute_difference_in_changes_between_members_as_percent_of_their_mean_size": 39.9}, "RPBE against PBEsol": {"on_each_member's_sign": {"agree": 10, "disagree": 0}, "on_each_pair's_order": {"agree": 28, "disagree": 0, "too_close_to_tell": 17}, "mean_difference": -0.078, "mean_absolute_difference_as_percent_of_the_mean_size": 5.6, "mean_absolute_difference_in_changes_between_members_as_percent_of_their_mean_size": 9.2}}}, {"quantity": "the ballistic conductance per area along [1-100], in 1/(fΩ m²)", "methods_and_checks": ["Plane-wave DFT in VASP, for perfect, free-standing cuts through the crystal, relaxed in PBEsol in their shortest repeat, and scaled to each other method's lattice. Sizes are nominal. The ballistic conductance counts the open channels at 300 K, and isn't a resistivity. It hasn't been checked against measurements."], "members": [{"member": "0.20 nm, of Co", "PBEsol": 3.09, "r²SCAN": 2.39, "RPBE": 2.93}, {"member": "0.40 nm, of Co2", "PBEsol": 1.25, "r²SCAN": 1.06, "RPBE": 1.19}, {"member": "0.79 nm, of Co4", "note": "A start with moments didn't settle or gave no result, so a lower magnetic state may be missed.", "PBEsol": 1.2, "r²SCAN": 1.0, "RPBE": 1.08}, {"member": "0.99 nm, of Co5", "note": "A start with moments didn't settle or gave no result, so a lower magnetic state may be missed.", "PBEsol": 1.24, "r²SCAN": 1.15, "RPBE": 1.19}, {"member": "1.19 nm, of Co6", "note": "A start with moments didn't settle or gave no result, so a lower magnetic state may be missed.", "PBEsol": 1.18, "r²SCAN": 0.964, "RPBE": 1.07}, {"member": "1.39 nm, of Co7", "PBEsol": 1.14, "r²SCAN": 1.08, "RPBE": 1.1}, {"member": "1.78 nm, of Co9", "PBEsol": 1.14, "r²SCAN": 1.06, "RPBE": 1.07}, {"member": "2.38 nm, of Co12", "PBEsol": 1.11, "r²SCAN": 0.988, "RPBE": 1.06}, {"member": "2.97 nm, of Co15", "PBEsol": 1.12, "r²SCAN": 1.0, "RPBE": 1.05}, {"member": "3.96 nm, of Co20", "PBEsol": 1.1, "r²SCAN": 1.01, "RPBE": 1.03}], "agreement": {"margin": 0.03, "all methods": {"on_each_member's_sign": {"agree": 10, "disagree": 0}, "on_each_pair's_order": {"agree": 23, "disagree": 6, "too_close_to_tell": 16}}, "r²SCAN against PBEsol": {"on_each_member's_sign": {"agree": 10, "disagree": 0}, "on_each_pair's_order": {"agree": 23, "disagree": 6, "too_close_to_tell": 16}, "mean_difference": -0.187, "mean_absolute_difference_as_percent_of_the_mean_size": 13.8, "mean_absolute_difference_in_changes_between_members_as_percent_of_their_mean_size": 38.4}, "RPBE against PBEsol": {"on_each_member's_sign": {"agree": 10, "disagree": 0}, "on_each_pair's_order": {"agree": 27, "disagree": 0, "too_close_to_tell": 18}, "mean_difference": -0.08, "mean_absolute_difference_as_percent_of_the_mean_size": 5.9, "mean_absolute_difference_in_changes_between_members_as_percent_of_their_mean_size": 9.6}}}, {"quantity": "the excess energy over the bulk and any surplus element, for the nominal surface, as a mean of both faces, in J/m²", "methods_and_checks": ["Plane-wave DFT in VASP, for perfect, free-standing cuts through the crystal, relaxed in PBEsol in their shortest repeat, and scaled to each other method's lattice. Sizes are nominal. The ballistic conductance counts the open channels at 300 K, and isn't a resistivity. It hasn't been checked against measurements."], "members": [{"member": "0.20 nm, of Co", "PBEsol": 2.7, "r²SCAN": 2.45, "RPBE": 2.04}, {"member": "0.40 nm, of Co2", "PBEsol": 2.46, "r²SCAN": 2.18, "RPBE": 1.84}, {"member": "0.79 nm, of Co4", "note": "A start with moments didn't settle or gave no result, so a lower magnetic state may be missed.", "PBEsol": 2.51, "r²SCAN": 2.16, "RPBE": 1.84}, {"member": "0.99 nm, of Co5", "note": "A start with moments didn't settle or gave no result, so a lower magnetic state may be missed.", "PBEsol": 2.54, "r²SCAN": 2.24, "RPBE": 1.89}, {"member": "1.19 nm, of Co6", "note": "A start with moments didn't settle or gave no result, so a lower magnetic state may be missed.", "PBEsol": 2.52, "r²SCAN": 2.17, "RPBE": 1.86}, {"member": "1.39 nm, of Co7", "PBEsol": 2.53, "r²SCAN": 2.21, "RPBE": 1.87}, {"member": "1.78 nm, of Co9", "PBEsol": 2.53, "r²SCAN": 2.2, "RPBE": 1.86}, {"member": "2.38 nm, of Co12", "PBEsol": 2.52, "r²SCAN": 2.18, "RPBE": 1.87}, {"member": "2.97 nm, of Co15", "PBEsol": 2.53, "r²SCAN": 2.19, "RPBE": 1.87}, {"member": "3.96 nm, of Co20", "PBEsol": 2.53, "r²SCAN": 2.18, "RPBE": 1.87}], "agreement": {"margin": 0.03, "all methods": {"on_each_member's_sign": {"agree": 10, "disagree": 0}, "on_each_pair's_order": {"agree": 10, "disagree": 0, "too_close_to_tell": 35}}, "r²SCAN against PBEsol": {"on_each_member's_sign": {"agree": 10, "disagree": 0}, "on_each_pair's_order": {"agree": 10, "disagree": 0, "too_close_to_tell": 35}, "mean_difference": -0.321, "mean_absolute_difference_as_percent_of_the_mean_size": 12.7, "mean_absolute_difference_in_changes_between_members_as_percent_of_their_mean_size": 69.8}, "RPBE against PBEsol": {"on_each_member's_sign": {"agree": 10, "disagree": 0}, "on_each_pair's_order": {"agree": 10, "disagree": 0, "too_close_to_tell": 35}, "mean_difference": -0.656, "mean_absolute_difference_as_percent_of_the_mean_size": 25.9, "mean_absolute_difference_in_changes_between_members_as_percent_of_their_mean_size": 26.1}}}]}